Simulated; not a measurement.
{"property": "the binding of an adsorbed atom to a step, and its effect on the step's energy", "crystal": "fcc Cu", "terrace": "(111)", "step": "the A step (close-packed, with a square microfacet)", "guest": "B", "series": ["Adsorbed atoms at the A step (close-packed, with a square microfacet) on Cu(111), by the guest", "B adsorbed at steps, by the surface and its step"], "method": "Plane-wave PAW DFT in VASP 6.6.1, in r²SCAN+rVV10, PBEsol and RPBE, with the datasets B and Cu (made for PBE), a cutoff of 400 eV and 0.3 eV of first-order Methfessel–Paxton smearing, from which the energies are extrapolated to none. In rVV10, b is 11.95. PBEsol relaxed the atoms, keeping their symmetry, until no force passed 0.018 eV/Å, with rough real-space projectors and 8 k-points in the whole zone. Each method's energy is a single point on that structure, stretched to the method's own bulk lattice, on 21 k-points in PBEsol and as dense a mesh in the others. The runs have no spin. There is no spin–orbit, zero-point or thermal term. No reconstruction was tried, though some real faces and edges have one. The slab is a (557) vicinal face of 84 atoms, about 5 layers thick with its lowest 42 atoms held, whose terraces are 12.4 Å wide. It has one guest in each 7.6 Å along the steps. All sites share that cell and k-mesh, and the single points have a dipole correction.", "definitions": "The guest was relaxed from 4 hollow, bridge and top sites in the terrace's middle, and from 7 at the step: the hollows beside its edge or its foot, which is the lower terrace's first bare row, and the edge's bridges and tops. Of those starts, 5 were stopped after at most 15 steps, while still moving and over 0.5 eV above the lowest at the same place. Starts that ended alike are listed once, and one that slid to a repeat of a terrace's site nearer to a step is left out, though it can lie lower. Up to three sites at each place, within 0.15 eV of its lowest, then had each method's single point. No vibrations were calculated, so some sites may be saddles. Sites under the surface, at kinks or in place of a host's atom weren't tried, and may lie lower. The binding is the lowest energy in the terrace's middle less the lowest at the step, so a positive one means that the guest gathers at steps. The ratio of occupancies is the Boltzmann factor of that alone, for dilute guests in equilibrium. The change in the step's energy is for moving one guest from the terraces to each 7.6 Å of step. Distances are PBEsol's, with the edge and the terrace's plane taken at the unrelaxed sites, and neighbours' coordinates are along the step, across it towards the lower terrace, and up from the terrace. A change in the work function is from the clean slab's, is converged only to about 0.04 eV, and is left out where a run's density hadn't settled enough for that.", "known_errors": "This method missed our check against 30 observations of whether a guest gathers at steps, which asked it to beat always guessing steps. The sign of r²SCAN+rVV10's binding was right in 27 of the 29 that it was run on, and PBEsol's and RPBE's in 28 of 30, exactly as many as by that guess. Every wrong sign was that of a binding within about 0.06 eV of zero, and r²SCAN+rVV10's for Fe in Pt compared unlike magnetic states. The test is weak: only two of the observed guests stay on terraces, several were seen as rows and not as single atoms, and it doesn't test the binding's size. Those counts are for our usual k-mesh. On a denser one, r²SCAN+rVV10's binding of S on Cu(100) goes from just under zero to 0.02 eV, which makes that sign wrong too. The cell's size is the largest numerical error that we found. In PBEsol tests of guests on Cu, Mo and Ru, terraces about 1.5 times as wide moved the binding by 0.01 to 0.12 eV, which is 5 to 40% of those over 0.1 eV. From five to seven layers, that of Cu in Mo ranged from 0.30 to 0.35 eV. From five to eight, that of In in Cu fell from 0.13 to 0.09 eV, though on a denser k-mesh only from 0.11 to 0.10. Denser meshes moved four guests' bindings by at most 0.02 eV (17%), but that of S on a thinner slab of Cu(100) from 0.03 to 0.06 eV. For 40 guests on Cu and Ag that we chose for their sensitivity to the mesh, one 1.4 times as dense each way as our usual one moved the bindings by a median of 0.03 eV and by at most 0.05 eV, and those over 0.1 eV by 4 to 30%. On Al, a mesh 1.7 times as dense each way as our usual one moved them by up to 0.05 eV, which took that of Ag from 0.25 to 0.20 eV (20%). Relaxing in each method moved those of In and O on Cu, which have no spin, by under 0.01 eV (5%). In r²SCAN+rVV10 it lowered that of Mo in Cu, whose moment differs between methods, by 0.03 eV (19%). Randomly moved starts found no lower site in four cases.", "binding_to_the_step_eV": {"r²SCAN+rVV10": 1.13, "PBEsol": 1.17, "RPBE": 1.03}, "agreement": "The methods agree on its sign, and their range is 13% of their mean.", "lowest_at_the_step": {"r²SCAN+rVV10": "site 4", "PBEsol": "site 4", "RPBE": "site 4"}, "check_of_the_k_mesh": "On the relaxations' mesh, which is about 1.5 times as coarse each way, PBEsol's binding changes by -116 meV (10%), and its energies relative to the terrace by up to 116 meV.", "log10_of_the_ratio_of_the_best_step_site's_occupancy_to_the_best_terrace_site's": {"25 °C": {"r²SCAN+rVV10": 19.1, "PBEsol": 19.8, "RPBE": 17.4}, "200 °C": {"r²SCAN+rVV10": 12.0, "PBEsol": 12.5, "RPBE": 11.0}, "400 °C": {"r²SCAN+rVV10": 8.5, "PBEsol": 8.8, "RPBE": 7.7}}, "change_in_the_step's_energy_at_this_coverage_meV_per_ang": {"r²SCAN+rVV10": -149, "PBEsol": -154, "RPBE": -132}, "clean_step_energy_from_thicker_slabs_meV_per_ang": {"r²SCAN+rVV10": 132, "PBEsol": 125, "RPBE": 91}, "sites": [{"site": 1, "place": "on the terrace", "nearest_atoms": "4 Cu of the terrace at 1.86 to 2.20 Å", "above_the_terrace's_plane_ang": 1.03, "energy_relative_to_the_lowest_on_the_terrace_eV": {"r²SCAN+rVV10": 0.01, "PBEsol": 0.0, "RPBE": 0.0}, "neighbours_from_the_guest_ang": ["Cu -1.48 0.03 -1.13", "Cu 1.48 0.03 -1.13", "Cu 0.00 -1.97 -0.87", "Cu 0.00 2.01 -0.89", "Cu 0.00 -0.69 -3.12"]}, {"site": 2, "place": "on the terrace, in an hcp hollow", "nearest_atoms": "3 Cu of the terrace at 1.91 to 1.92 Å", "above_the_terrace's_plane_ang": 1.12, "energy_relative_to_the_lowest_on_the_terrace_eV": {"r²SCAN+rVV10": 0.0, "PBEsol": 0.01, "RPBE": 0.02}, "change_in_the_work_function_eV": {"PBEsol": 0.04}}, {"site": 3, "place": "on the terrace, in an fcc hollow", "nearest_atoms": "3 Cu of the terrace at 1.91 to 1.93 Å", "above_the_terrace's_plane_ang": 1.14, "energy_relative_to_the_lowest_on_the_terrace_eV": {"r²SCAN+rVV10": 0.0, "PBEsol": 0.0, "RPBE": 0.04}}, {"site": 4, "place": "at the step", "nearest_atoms": "2 Cu of the foot at 1.95 Å and 2 Cu of the edge at 1.99 Å", "beyond_the_edge_ang": 1.31, "above_the_edge_ang": -0.72, "energy_relative_to_the_lowest_on_the_terrace_eV": {"r²SCAN+rVV10": -1.13, "PBEsol": -1.17, "RPBE": -1.03}, "change_in_the_work_function_eV": {"PBEsol": 0.09}, "neighbours_from_the_guest_ang": ["Cu -1.37 0.22 -1.36", "Cu 1.37 0.22 -1.36", "Cu -1.29 -1.37 0.65", "Cu 1.29 -1.37 0.65", "Cu 0.00 -1.99 -1.40", "Cu 0.00 2.27 -1.25"]}, {"site": 5, "place": "at the step, in an hcp hollow", "nearest_atoms": "1 Cu of the terrace at 1.89 Å and 2 Cu of the edge at 1.92 Å", "beyond_the_edge_ang": -0.81, "above_the_edge_ang": 1.02, "energy_above_this_place's_lowest_in_the_relaxations_eV": {"PBEsol": 1.09}}], "clean_slab_in_PBEsol": {"work_function_eV": 4.79, "atom_of_the_terrace": {"neighbours_within_3.0_ang": 9, "filled_d_states'_centre_relative_to_the_Fermi_level_eV": -2.6}, "atom_of_the_foot": {"neighbours_within_3.0_ang": 10, "filled_d_states'_centre_relative_to_the_Fermi_level_eV": -2.67}, "atom_of_the_edge": {"neighbours_within_3.0_ang": 7, "filled_d_states'_centre_relative_to_the_Fermi_level_eV": -2.42}}, "bulk_lattices_ang": {"r²SCAN+rVV10": {"a": 3.571}, "PBEsol": {"a": 3.57}, "RPBE": {"a": 3.677}}, "run_times": ["r²SCAN+rVV10 fit of a bulk lattice, in VASP (1 atoms): 269 s on 16 vCPUs (AMD EPYC).", "PBEsol fit of a bulk lattice, in VASP (1 atoms): 50 s on 16 vCPUs (AMD EPYC).", "RPBE fit of a bulk lattice, in VASP (1 atoms): 55 s on 16 vCPUs (AMD EPYC).", "PBEsol relaxation of a slab, in VASP (28 atoms): 550 s on 16 vCPUs (AMD EPYC).", "PBEsol relaxation of a slab, in VASP, 6 runs (85 atoms): 784 to 2,344 s each on 32 vCPUs (AMD EPYC, Intel Xeon).", "PBEsol relaxation of a slab, in VASP, which ended unfinished, 6 runs (85 atoms): 1,242 to 1,961 s each on 32 vCPUs (AMD EPYC, Intel Xeon).", "PBEsol single point of a slab, in VASP, 6 runs (84 to 85 atoms): 830 to 1,436 s each on 32 vCPUs (AMD EPYC, Intel Xeon).", "r²SCAN+rVV10 single point of a slab, in VASP, 4 runs (85 atoms): 1,421 to 2,039 s each on 32 vCPUs (AMD EPYC).", "RPBE single point of a slab, in VASP, 4 runs (85 atoms): 925 to 1,417 s each on 32 vCPUs (AMD EPYC, Intel Xeon)."]}